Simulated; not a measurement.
{"property": "binding of a point defect to a dislocation", "host": "Nb", "host_structure": "bcc", "dislocation": "1/2⟨111⟩ 71° mixed dislocation", "burgers_vector": "1/2⟨111⟩, 2.83 Å long", "line": "⟨111⟩", "glide_plane": "{110}", "defect": "S in place of Nb", "series": ["Substitutes for Nb, and its vacancy, at the 1/2⟨111⟩ 71° mixed dislocation in Nb, by defect", "S in place of Nb at the dislocations of Nb, by dislocation", "Substitutional S at the 1/2⟨111⟩ 71° mixed dislocation in bcc elements, by host"], "definition": "The defect's energy in the perfect crystal less that at its best place found at the core, each over the same cell without it, so that a positive value means attraction. The defect is defined by the atoms added and removed, and may take any shape.", "cell": "A periodic cell of 414 atoms, 8.5 Å long along the line, has two straight dislocations of opposite sign. Each lies 19 Å from the nearest other, and the cell was strained to cancel its mean normal stresses across the line, which leaves shear stresses of up to 0.2 GPa. One dislocation takes the defect.", "method": "Plane-wave PAW DFT in our DFT code, at 0 K, with no vibrations or spin–orbit coupling. Every run has a cutoff of 330 eV (the middle of its fade, and below the program's default for many elements) and Gaussian smearing of 0.25 eV. PBEsol relaxed the structures, at its own lattice. The values in r²SCAN and RPBE are single points on those, scaled to each one's own volume. Each supercell's energy follows our DFT code's search for lower electronic states, magnetic ones included. The reference is a perfect supercell of 216 atoms with the same length along the line. Forces are under 0.02 eV/Å, with the atoms over 11 Å across the line from the defect held, on a 1×1×2 k-mesh that is shifted by a quarter step. Half-shifted meshes of 2×2×7 and 3×3×7 in the two cells, run from the same moments with no new search, change PBEsol's binding by +0.09 eV, which is added to each method's value. They also decide between places within 0.08 eV.", "search": "At the core the learned potential PET-MAD made 32 relaxations, from unlike sites and from random leaps. DFT relaxed 3 structures: the lowest of those and some sites picked for their strain or bonding. The perfect crystal was searched likewise, with 1 in DFT.", "known_errors": "This kind of calculation narrowly missed its check against measurements. r²SCAN gave 9 of 13 bindings within a factor of 1.5 (median error 18%), while H in Al, N in Fe, O in Ta and Ag in Al were 36 to 70% too weak. Differences between like cases had 13 of 16 signs right, but a median error of 53%, where 50% was allowed. That covers only the hosts Al, Fe, Ni, Cu, Ag, Ta and W. In a test with embedded-atom potentials, this cell bound a vacancy 14% more strongly in W and 15% more strongly in Fe than a cell over twice as wide. In 5 DFT repeats, a line at least half as long again changed the binding by 0.015 eV (3%) on average. In 11 random cases, a search twice as wide and from another seed changed none by over 0.03 eV (3%). On nine bindings in Al, Cu, Mo and W, eight of them in smaller cells, r²SCAN in VASP differed by 0.012 eV (2%) on average, and by at most 0.035 eV (9%). On 27 in Al, Nb and Ta it differed by 0.029 eV (4%) on average, and most for Fe, whose moments differed too: by 0.12 eV (14%) in Ta, and by 0.23 eV in Nb, where our DFT code found no binding. In 58 tests of r²SCAN, PBEsol and RPBE on small cells, these settings gave forces within 0.5% of those at 600 eV with the default cores.", "binding_energy_eV": {"PBEsol": 1.38, "r²SCAN": 1.4, "RPBE": 1.33}, "agreement": "All find attraction. They span 0.07 eV, or 5% of their mean size.", "by_place": {"about": "PBEsol's binding at each unlike place that it relaxed, on the relaxations' mesh, plus the finer meshes' change of the best place's binding. So the other rows can be 0.1 eV off.", "columns": ["x from the core's middle (Å)", "y", "the clean site's volume (% over the crystal's)", "nearest atoms", "binding (eV)"], "rows": [[1.2, -0.7, -4.1, "9 Nb at 2.45–2.93 Å", 1.38], [2.2, 1.7, 10.0, "8 Nb at 2.59–3.00 Å", 0.37], [13.9, 0.4, -0.1, "10 Nb at 2.51–3.05 Å", 0.01, "between the dislocations"]]}, "structures_in_PBEsol": {"about": "Of the main states. Atoms are given in Å from the guest, with z along the line, and at the core y normal to {110}. The crystal's nearest neighbours are 2.83 Å apart. A Löwdin charge depends on its basis, and suits only a comparison of the two places.", "clean_core": {"atoms_unlike_the_crystal's_by_common_neighbour_analysis_in_2.83_ang_of_line": {"other": 4}}, "at_the_core": {"ang_from_the_core's_middle": 1.4, "side": "the extra half-plane's (compressed)", "clean_site's_Voronoi_volume_percent_over_the_crystal's": -4.1, "nearest_atoms": "9 Nb at 2.45–2.93 Å", "ang_off_its_site": 0.24, "host_atoms_that_moved_over_0.3_bonds": 0, "Lowdin_charge_e": -0.01, "moment_added_to_the_cell_muB": 0.0, "atoms": ["S 0.00 0.00 0.00", "Nb 2.36 0.33 0.57", "Nb -2.17 0.14 -1.14", "Nb 0.07 0.01 2.64", "Nb -1.13 -2.30 0.72", "Nb -2.24 0.12 1.61", "Nb 0.28 2.46 1.28", "Nb 1.36 -2.13 -1.22", "Nb 0.25 2.47 -1.50", "Nb 0.04 0.05 -2.93", "Nb 1.42 -2.21 1.61", "Nb 2.46 0.34 -2.25", "Nb -1.19 -2.36 -2.14", "Nb -2.82 2.61 0.04", "Nb 2.44 0.32 3.45", "Nb 3.23 2.73 -0.48"]}, "in_the_perfect_crystal": {"nearest_atoms": "10 Nb at 2.50–3.07 Å", "ang_off_its_site": 0.46, "host_atoms_that_moved_over_0.3_bonds": 0, "Lowdin_charge_e": -0.1, "moment_added_to_the_cell_muB": 0.0, "atoms": ["S 0.00 0.00 0.00", "Nb -2.37 0.01 -0.78", "Nb 0.41 0.01 -2.62", "Nb -0.91 -2.26 1.15", "Nb -0.90 2.27 1.14", "Nb 1.71 -2.18 -0.66", "Nb 1.72 2.20 -0.67", "Nb 0.44 0.01 2.93", "Nb -0.94 -2.25 -1.67", "Nb -0.94 2.27 -1.68", "Nb -2.27 0.01 2.06", "Nb 3.10 0.01 1.18", "Nb 3.13 0.01 -1.68", "Nb 1.78 -2.32 2.16", "Nb 1.78 2.34 2.15"]}}, "run_times": ["PBEsol relaxation of the host alone in the dipole's cell, with a search for lower electronic states, in our DFT code (414 atoms): 89 s on one H100.", "a search of a defect's sites and shapes, with the learned potential PET-MAD, 2 runs (216 to 414 atoms): 61 to 190 s each on 16 vCPUs (AMD EPYC, AMD EPYC 9755).", "PBEsol relaxation of the defect in the dipole's cell, with a search for lower electronic states, in our DFT code, 3 runs (414 atoms): 83 to 96 s each on one H100.", "PBEsol single point of the host alone in the dipole's cell, on a finer mesh, in our DFT code (414 atoms): 35 s on one H100.", "PBEsol single point of the defect in the dipole's cell, on a finer mesh, in our DFT code (414 atoms): 32 s on one H100.", "r²SCAN single point of the defect in the dipole's cell, with a search for lower electronic states, in our DFT code (414 atoms): 130 s on one H100.", "r²SCAN single point of the host alone in the dipole's cell, with a search for lower electronic states, in our DFT code (414 atoms): 125 s on one H100.", "RPBE single point of the defect in the dipole's cell, with a search for lower electronic states, in our DFT code (414 atoms): 74 s on one H100.", "RPBE single point of the host alone in the dipole's cell, with a search for lower electronic states, in our DFT code (414 atoms): 71 s on one H100.", "PBEsol relaxation of the host alone in the perfect supercell, with a search for lower electronic states, in our DFT code (216 atoms): 707 s on 16 vCPUs (AMD EPYC).", "PBEsol relaxation of the defect in the perfect supercell, with a search for lower electronic states, in our DFT code (216 atoms): 30 s on one H100.", "PBEsol single point of the host alone in the perfect supercell, on a finer mesh, in our DFT code (216 atoms): 22 s on one H200.", "PBEsol single point of the defect in the perfect supercell, on a finer mesh, in our DFT code (216 atoms): 20 s on one H100.", "r²SCAN single point of the defect in the perfect supercell, with a search for lower electronic states, in our DFT code (216 atoms): 40 s on one H100.", "r²SCAN single point of the host alone in the perfect supercell, with a search for lower electronic states, in our DFT code (216 atoms): 1,597 s on 16 vCPUs (AMD EPYC).", "RPBE single point of the defect in the perfect supercell, with a search for lower electronic states, in our DFT code (216 atoms): 25 s on one H100.", "RPBE single point of the host alone in the perfect supercell, with a search for lower electronic states, in our DFT code (216 atoms): 891 s on 16 vCPUs (AMD EPYC)."]}